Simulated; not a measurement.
{"series": "Paramagnetic pairs with Be on a site of Ga in β-Ga₂O₃, at the charge +1", "what_changes": "its partner (a small v is a vacancy)", "about": "These values are gathered from the members' own records, and the series may have further members that aren't given here. A pair of members is compared in the methods that have both. The methods disagree on it if two put it in opposite orders, each by more than any stated margin, and it's otherwise too close to tell if one is within that margin. Signs are counted likewise. A percentage is null where the mean size is within the margin. Agreement between methods doesn't show that they're right.", "quantities": [{"quantity": "the principal hyperfine coupling of ⁶⁹Ga, for the shell and along the axis where it's largest in HSE06, in MHz", "methods_and_checks": ["These are calculated by DFT in VASP, in HSE06, a dielectric-dependent PBE0, r²SCAN and PBEsol, all at HSE06's static structure, with no spin–orbit coupling. Even in the hybrids, a small isotropic part can be off by tens of per cent or more for that reason, as each record's tests on radicals show. Each cell has one k-point. For the same spin density a coupling goes as 1/S. Against measured couplings, HSE06's median error in size was 7% for nuclei other than transition-metal guests' own, which passed our check, and 39% for those, which missed it: d³ and d⁵ ions were too small, and the d⁷ and d⁸ ions of Co, Ni and Cu too large."], "members": [{"member": "Al_Ga, S = 1", "note": "on site 1 of Ga's 2 kinds (4 O at a mean 1.84 Å in the crystal) and site 2 of Ga's 2 kinds (6 O at a mean 2.00 Å in the crystal)", "HSE06": -34.1, "DD-PBE0": -34.0, "r²SCAN": -35.0, "PBEsol": -30.2}, {"member": "Cl_O, S = 1/2", "note": "on site 1 of Ga's 2 kinds (4 O at a mean 1.84 Å in the crystal) and site 1 of O's 3 kinds (3 Ga at a mean 1.91 Å in the crystal)", "HSE06": -59.8, "DD-PBE0": -59.8, "r²SCAN": -62.6, "PBEsol": -51.6}, {"member": "F_O, S = 1/2", "note": "on site 1 of Ga's 2 kinds (4 O at a mean 1.84 Å in the crystal) and site 1 of O's 3 kinds (3 Ga at a mean 1.91 Å in the crystal)", "HSE06": -70.3, "DD-PBE0": -70.1, "r²SCAN": -72.0, "PBEsol": -62.0}, {"member": "Ge_Ga, S = 1/2", "note": "on site 1 of Ga's 2 kinds (4 O at a mean 1.84 Å in the crystal) and site 1 of Ga's 2 kinds (4 O at a mean 1.84 Å in the crystal)", "HSE06": -53.4, "DD-PBE0": -52.9, "r²SCAN": -55.4, "PBEsol": -58.0}, {"member": "H_i, S = 1/2", "note": "on site 1 of Ga's 2 kinds (4 O at a mean 1.84 Å in the crystal)", "HSE06": -68.7, "DD-PBE0": -68.7, "r²SCAN": -70.6, "PBEsol": -60.1}, {"member": "Hf_Ga, S = 1/2", "note": "on site 1 of Ga's 2 kinds (4 O at a mean 1.84 Å in the crystal) and site 2 of Ga's 2 kinds (6 O at a mean 2.00 Å in the crystal)", "HSE06": -47.4, "DD-PBE0": -46.9, "r²SCAN": -48.9, "PBEsol": -52.0}, {"member": "In_Ga, S = 1", "note": "on site 1 of Ga's 2 kinds (4 O at a mean 1.84 Å in the crystal) and site 2 of Ga's 2 kinds (6 O at a mean 2.00 Å in the crystal)", "HSE06": -33.0, "DD-PBE0": -32.9, "r²SCAN": -33.9, "PBEsol": -29.2}, {"member": "Li_i, S = 1/2", "note": "on site 1 of Ga's 2 kinds (4 O at a mean 1.84 Å in the crystal)", "HSE06": -92.2, "DD-PBE0": -92.7, "r²SCAN": -89.5, "PBEsol": -49.9}, {"member": "Si_Ga, S = 1/2", "note": "on site 1 of Ga's 2 kinds (4 O at a mean 1.84 Å in the crystal) and site 1 of Ga's 2 kinds (4 O at a mean 1.84 Å in the crystal)", "HSE06": -58.5, "DD-PBE0": -58.0, "r²SCAN": -60.7, "PBEsol": -63.0}, {"member": "Sn_Ga, S = 1/2", "note": "on site 1 of Ga's 2 kinds (4 O at a mean 1.84 Å in the crystal) and site 2 of Ga's 2 kinds (6 O at a mean 2.00 Å in the crystal)", "HSE06": -49.8, "DD-PBE0": -49.3, "r²SCAN": -51.1, "PBEsol": -54.0}, {"member": "Ti_Ga, S = 1/2", "note": "on site 1 of Ga's 2 kinds (4 O at a mean 1.84 Å in the crystal) and site 2 of Ga's 2 kinds (6 O at a mean 2.00 Å in the crystal)", "HSE06": -49.0, "DD-PBE0": -48.4, "r²SCAN": -50.3, "PBEsol": -52.8}, {"member": "Zr_Ga, S = 1/2", "note": "on site 1 of Ga's 2 kinds (4 O at a mean 1.84 Å in the crystal) and site 2 of Ga's 2 kinds (6 O at a mean 2.00 Å in the crystal); a small coupling of Zr is rough", "HSE06": -47.6, "DD-PBE0": -47.1, "r²SCAN": -49.2, "PBEsol": -52.2}], "agreement": {"margin": 1.0, "all methods": {"on_each_member's_sign": {"agree": 12, "disagree": 0}, "on_each_pair's_order": {"agree": 44, "disagree": 14, "too_close_to_tell": 8}}, "DD-PBE0 against HSE06": {"on_each_member's_sign": {"agree": 12, "disagree": 0}, "on_each_pair's_order": {"agree": 64, "disagree": 0, "too_close_to_tell": 2}, "mean_difference": 0.25, "mean_absolute_difference_as_percent_of_the_mean_size": 0.6, "mean_absolute_difference_in_changes_between_members_as_percent_of_their_mean_size": 1.9}, "r²SCAN against HSE06": {"on_each_member's_sign": {"agree": 12, "disagree": 0}, "on_each_pair's_order": {"agree": 64, "disagree": 0, "too_close_to_tell": 2}, "mean_difference": -1.28, "mean_absolute_difference_as_percent_of_the_mean_size": 3.1, "mean_absolute_difference_in_changes_between_members_as_percent_of_their_mean_size": 6.9}, "PBEsol against HSE06": {"on_each_member's_sign": {"agree": 12, "disagree": 0}, "on_each_pair's_order": {"agree": 44, "disagree": 14, "too_close_to_tell": 8}, "mean_difference": 4.07, "mean_absolute_difference_as_percent_of_the_mean_size": 15.3, "mean_absolute_difference_in_changes_between_members_as_percent_of_their_mean_size": 67.3}}}, {"quantity": "the principal hyperfine coupling of ¹⁷O, for the shell and along the axis where it's largest in HSE06, in MHz", "methods_and_checks": ["These are calculated by DFT in VASP, in HSE06, a dielectric-dependent PBE0, r²SCAN and PBEsol, all at HSE06's static structure, with no spin–orbit coupling. Even in the hybrids, a small isotropic part can be off by tens of per cent or more for that reason, as each record's tests on radicals show. Each cell has one k-point. For the same spin density a coupling goes as 1/S. Against measured couplings, HSE06's median error in size was 7% for nuclei other than transition-metal guests' own, which passed our check, and 39% for those, which missed it: d³ and d⁵ ions were too small, and the d⁷ and d⁸ ions of Co, Ni and Cu too large."], "members": [{"member": "Al_Ga, S = 1", "note": "on site 1 of Ga's 2 kinds (4 O at a mean 1.84 Å in the crystal) and site 2 of Ga's 2 kinds (6 O at a mean 2.00 Å in the crystal)", "HSE06": -160.0, "DD-PBE0": -161.0, "r²SCAN": -174.0, "PBEsol": -104.0}, {"member": "Cl_O, S = 1/2", "note": "on site 1 of Ga's 2 kinds (4 O at a mean 1.84 Å in the crystal) and site 1 of O's 3 kinds (3 Ga at a mean 1.91 Å in the crystal)", "HSE06": -275.0, "DD-PBE0": -279.0, "r²SCAN": -277.0, "PBEsol": -190.0}, {"member": "F_O, S = 1/2", "note": "on site 1 of Ga's 2 kinds (4 O at a mean 1.84 Å in the crystal) and site 1 of O's 3 kinds (3 Ga at a mean 1.91 Å in the crystal)", "HSE06": -301.0, "DD-PBE0": -306.0, "r²SCAN": -306.0, "PBEsol": -202.0}, {"member": "Ge_Ga, S = 1/2", "note": "on site 1 of Ga's 2 kinds (4 O at a mean 1.84 Å in the crystal) and site 1 of Ga's 2 kinds (4 O at a mean 1.84 Å in the crystal)", "HSE06": -320.0, "DD-PBE0": -323.0, "r²SCAN": -350.0, "PBEsol": -218.0}, {"member": "H_i, S = 1/2", "note": "on site 1 of Ga's 2 kinds (4 O at a mean 1.84 Å in the crystal)", "HSE06": -297.0, "DD-PBE0": -302.0, "r²SCAN": -300.0, "PBEsol": -199.0}, {"member": "Hf_Ga, S = 1/2", "note": "on site 1 of Ga's 2 kinds (4 O at a mean 1.84 Å in the crystal) and site 2 of Ga's 2 kinds (6 O at a mean 2.00 Å in the crystal)", "HSE06": -319.0, "DD-PBE0": -322.0, "r²SCAN": -349.0, "PBEsol": -219.0}, {"member": "In_Ga, S = 1", "note": "on site 1 of Ga's 2 kinds (4 O at a mean 1.84 Å in the crystal) and site 2 of Ga's 2 kinds (6 O at a mean 2.00 Å in the crystal)", "HSE06": -158.0, "DD-PBE0": -160.0, "r²SCAN": -167.0, "PBEsol": -94.0}, {"member": "Li_i, S = 1/2", "note": "on site 1 of Ga's 2 kinds (4 O at a mean 1.84 Å in the crystal)", "HSE06": -300.0, "DD-PBE0": -303.0, "r²SCAN": -323.0, "PBEsol": -188.0}, {"member": "Si_Ga, S = 1/2", "note": "on site 1 of Ga's 2 kinds (4 O at a mean 1.84 Å in the crystal) and site 1 of Ga's 2 kinds (4 O at a mean 1.84 Å in the crystal)", "HSE06": -319.0, "DD-PBE0": -322.0, "r²SCAN": -351.0, "PBEsol": -218.0}, {"member": "Sn_Ga, S = 1/2", "note": "on site 1 of Ga's 2 kinds (4 O at a mean 1.84 Å in the crystal) and site 2 of Ga's 2 kinds (6 O at a mean 2.00 Å in the crystal)", "HSE06": -317.0, "DD-PBE0": -321.0, "r²SCAN": -349.0, "PBEsol": -218.0}, {"member": "Ti_Ga, S = 1/2", "note": "on site 1 of Ga's 2 kinds (4 O at a mean 1.84 Å in the crystal) and site 2 of Ga's 2 kinds (6 O at a mean 2.00 Å in the crystal)", "HSE06": -318.0, "DD-PBE0": -321.0, "r²SCAN": -349.0, "PBEsol": -217.0}, {"member": "Zr_Ga, S = 1/2", "note": "on site 1 of Ga's 2 kinds (4 O at a mean 1.84 Å in the crystal) and site 2 of Ga's 2 kinds (6 O at a mean 2.00 Å in the crystal); a small coupling of Zr is rough", "HSE06": -319.0, "DD-PBE0": -322.0, "r²SCAN": -349.0, "PBEsol": -219.0}], "agreement": {"margin": 1.0, "all methods": {"on_each_member's_sign": {"agree": 12, "disagree": 0}, "on_each_pair's_order": {"agree": 47, "disagree": 3, "too_close_to_tell": 16}}, "DD-PBE0 against HSE06": {"on_each_member's_sign": {"agree": 12, "disagree": 0}, "on_each_pair's_order": {"agree": 50, "disagree": 0, "too_close_to_tell": 16}, "mean_difference": -3.25, "mean_absolute_difference_as_percent_of_the_mean_size": 1.1, "mean_absolute_difference_in_changes_between_members_as_percent_of_their_mean_size": 2.2}, "r²SCAN against HSE06": {"on_each_member's_sign": {"agree": 12, "disagree": 0}, "on_each_pair's_order": {"agree": 51, "disagree": 0, "too_close_to_tell": 15}, "mean_difference": -20.1, "mean_absolute_difference_as_percent_of_the_mean_size": 7.1, "mean_absolute_difference_in_changes_between_members_as_percent_of_their_mean_size": 25.2}, "PBEsol against HSE06": {"on_each_member's_sign": {"agree": 12, "disagree": 0}, "on_each_pair's_order": {"agree": 48, "disagree": 2, "too_close_to_tell": 16}, "mean_difference": 93.1, "mean_absolute_difference_as_percent_of_the_mean_size": 32.8, "mean_absolute_difference_in_changes_between_members_as_percent_of_their_mean_size": 29.4}}}]}